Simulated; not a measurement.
{"material": "Cmcm FeAl₆(100) on P2₁/m HfS₃(001)", "family": "metals on semiconductors and insulators", "design": {"substrate": "HfS3", "film": "FeAl6", "fit": 1}, "method": "One abrupt interface between two stoichiometric slabs in vacuum, at 0 K, with the film strained to the substrate. Indices are on the axes of each space group's standard setting. Each crystal was relaxed beforehand in r²SCAN+rVV10 in VASP. The learned potential PET-MAD ranked its faces and endings, and with D3 chose the arrangement, and but for magnetic metals and some other magnets set the film's thinning and inner displacements and each slab's far face, which DFT holds as they are. r²SCAN+rVV10 in our DFT code (PAW, 480 eV, dipole correction) relaxed up to 6 Å on each side of the interface, and the same atoms of each slab alone, for up to three pairs of endings. The values are those of the pair with the highest work of separation less the cost of its two cuts, which is the potential's less what the bare slabs gain in DFT. Band edges are those of the unstrained bulk crystals in HSE06, plus any spin–orbit shift from r²SCAN in VASP, lined up by the atoms' potentials in each slab's middle, and followed to the interface along any field there.", "check_against_measurements": {"summary": "The barriers were compared with published measurements on 249 pairs, whatever face was measured and with a pair's two barriers related by its measured gap, and were 0.45 eV off for electrons and 0.53 for holes (root mean square), with the largest misses on wide gaps. Their differences between two substrates under one metal beat predicting none, though for electrons only narrowly without the gaps of over 5 eV, but those between two metals on one substrate didn't: they were 0.44 eV off against 0.38, though 70% of those measured at 0.2 eV or more had the right sign. The works were compared with those of 62 pairs, mostly from liquid drops on ceramics or glass and then raised by 28% (the median by which the solid metals' calculated surface energies exceed their liquids' measured surface tensions), and were 0.76 J/m² too high on average, most of all on nitrides, SiC and diamond, and their differences were worse than predicting none (1.04 against 0.54 J/m²). The dipole is unchecked. Where two metals' barriers were calculated to differ by 0.65 eV or more, the measured difference was typically a third of that, so a ranking of metals is the calculation's, and may not hold in real contacts. The 25 electron barriers that were calculated at 0.6 eV or less, with 1.5 eV or more for holes, were 0.5 eV too low on average. About a fifth of the library was added after this comparison: most of its magnets, ordered alloys and semimetals, every crystal of over 24 atoms, and those with Pr, Nd or a noble gas. Eleven electron barriers with those metals, seven of them Cr's, were then 0.77 eV off, or 0.43 without Cr on BN, which was 2.2 eV too low. Three more were stopped unfinished.", "properties": {"electron barrier": {"bar": "missed, with an error in a change of substrate of 0.63 eV, against a bar of 0.40 and 1.31 for predicting no change", "least_change_taken_as_resolved": "0.65 eV"}, "hole barrier": {"bar": "missed, with an error in a change of substrate of 0.80 eV, against a bar of 0.40 and 1.71 for predicting no change", "least_change_taken_as_resolved": "0.8 eV"}}, "failed": {"a barrier's change between two metals on one substrate": "an error of 0.44 eV, against a bar of 0.40 and 0.38 for predicting no change", "work of separation": "an error in a change of 1.04 J/m², against a bar of 0.45 and 0.54 for predicting no change"}}, "known_limit": "Against measurements of liquid metals on crystals with a gap, this method's works of separation did worse than predicting no change. They are those of ideal, clean faces, and can be many times the measured ones, above all on diamond, SiC and nitrides.", "warnings": ["Nothing tests how far the two crystals would react in time, or whether this interface could be grown. Other faces, endings or oxygen contents can give very different values."], "caution": "Some of these results are doubtful; see the notes after them.", "substrate": {"formula": "HfS3", "space_group": "P2_1/m", "lattice_lengths_A": [5.096, 3.591, 8.996], "face": "(001)", "cells_in_the_ending": 1, "outer_planes_before_relaxing": "S₂, Hf at 1.6 Å, S at 2.5 Å", "on_the_relaxed_bare_face": "each element's outermost atom lies at a depth of 0.0 Å for S and 1.6 Å for Hf", "hse06_gap_eV": 1.94, "r2scan_rvv10_gap_without_spin_orbit_coupling_eV": 1.41, "spin_orbit_coupling_included": true, "bare_ionisation_energy_eV": 6.54, "bare_electron_affinity_eV": 4.6}, "film": {"formula": "FeAl6", "space_group": "Cmcm", "lattice_lengths_A": [7.368, 6.39, 8.665], "face": "(100)", "cells_in_the_ending": 1, "outer_planes_before_relaxing": "Al₄, Fe₂Al₄ at 1.3 Å, Al₄ at 2.7 Å", "on_the_relaxed_bare_face": "each element's outermost atom lies at a depth of 0.0 Å for Al and 1.3 Å for Fe", "note": "The lattice lengths are the unstrained crystal's, and the bare levels the strained film's.", "bare_work_function_eV": 4.0}, "fit": "1 cell of FeAl₆(100) on 3 of HfS₃(001), with [010] along [1-10], in 54.9 Å² and 128 atoms; the film is strained by +1.6% and −2.5% in the plane and +0.5% along its normal", "values": {"electron_barrier_eV": 0.17, "hole_barrier_eV": 1.77, "work_of_separation_J_per_m2": 1.31, "shortest_distance_across_A": 2.32, "interface_dipole_eV": -0.77}, "standard_errors": {"electron_barrier_eV": 0.2, "hole_barrier_eV": 0.2, "interface_dipole_eV": 0.2}, "definitions": {"electron_barrier_eV": "The substrate's conduction edge less the Fermi level.", "hole_barrier_eV": "The Fermi level less the substrate's valence edge.", "work_of_separation_J_per_m2": "The energy to part the interface into two relaxed slabs, with the film still strained.", "shortest_distance_across_A": "The shortest distance between an atom of the substrate and one of the film.", "interface_dipole_eV": "How far joining raises the film's levels against the substrate's, from where a common vacuum level puts them.", "standard_errors": "Rough allowances for tied endings, a field in a slab, charge in r²SCAN's bands or a semimetal's gap on the k-mesh. They aren't statistical, and leave out the method's own error."}, "search": ["the learned potential PET-MAD, with D3's dispersion, relaxed 32 placings, and has a work of separation of 1.42 J/m² for this one", "HfS₃ ends, before relaxing and in one cell of its face, in S₂, Hf at 1.6 Å, S at 2.5 Å", "FeAl₆ ends, before relaxing and in one cell of its face, in Al₄, Fe₂Al₄ at 1.3 Å, Al₄ at 2.7 Å"], "other_endings": [], "bonding": "shortest distance across 2.32 Å (Al–S, the film's atom first); contacts within 1.17 times their covalent radii and 0.7 Å of both atoms' shortest: Al–S 9.1 per nm² at 2.32–2.61 Å", "structure": {"cell_A": [[3.591, 5.096, 0.0], [-7.182, 5.096, 0.0], [0.0, 0.0, 53.76]], "symbols": "S S Hf S S Hf S S S S Hf S S Hf S S S S Hf S S Hf S S S S Hf S S Hf S S S S Hf S S Hf S S S S Hf S S Hf S S S S Hf S S Hf S S S S Hf S S Hf S S S S Hf S S Hf S S Al Al Al Al Fe Fe Al Al Al Al Al Al Al Al Al Al Al Al Fe Fe Al Al Al Al Al Al Al Al Al Al Al Al Fe Fe Al Al Al Al Al Al Al Al Al Al Al Al Fe Fe Al Al Al Al Al Al Al Al", "substrate_atoms": 72, "positions_from_the_learned_potential_A": [[-6.28, 4.94, 7.14], [-2.7, 7.01, 7.15], [-0.9, 5.97, 8.7], [-4.49, 3.43, 9.6], [-2.69, 5.97, 10.55], [-2.69, 8.52, 11.45], [-0.9, 7.48, 12.99], [-4.49, 4.45, 13.01], [-2.69, 6.12, 16.05], [-2.69, 8.19, 16.06], [-0.9, 7.15, 17.61], [-4.49, 4.6, 18.51], [-2.69, 7.15, 19.46], [-6.28, 4.6, 20.36], [-4.49, 3.56, 21.91], [-0.9, 5.63, 21.93], [-2.69, 7.3, 24.97], [-2.69, 9.37, 24.98], [-4.49, 3.23, 26.53], [-0.88, 5.77, 27.49], [-2.69, 8.33, 28.37], [-2.67, 5.74, 29.3], [-4.56, 4.75, 30.91], [-0.91, 7.0, 30.75], [0.9, 4.94, 7.14], [0.89, 1.92, 7.15], [-4.49, 5.97, 8.7], [-4.49, 8.52, 9.6], [-6.29, 5.97, 10.55], [0.9, 3.42, 11.45], [-4.49, 7.48, 12.99], [2.69, 4.45, 13.01], [-6.28, 6.12, 16.05], [0.9, 3.1, 16.06], [-4.49, 7.15, 17.61], [2.69, 4.6, 18.51], [0.9, 2.05, 19.46], [0.9, 4.6, 20.36], [-4.49, 8.65, 21.91], [-4.49, 5.63, 21.93], [0.9, 2.2, 24.97], [0.9, 4.28, 24.98], [-4.49, 8.33, 26.53], [-4.48, 5.77, 27.47], [0.91, 3.24, 28.35], [-6.3, 5.83, 29.27], [2.69, 4.51, 30.7], [-4.47, 6.88, 30.77], [-2.69, 4.94, 7.14], [-2.7, 1.92, 7.15], [-0.9, 0.88, 8.7], [-0.9, 3.43, 9.6], [0.9, 5.97, 10.55], [-2.69, 3.42, 11.45], [-0.9, 2.38, 12.99], [-0.9, 4.45, 13.01], [0.9, 6.12, 16.05], [-2.69, 3.1, 16.06], [-0.9, 2.05, 17.61], [-0.9, 4.6, 18.51], [-2.69, 2.05, 19.46], [-2.69, 4.6, 20.36], [-0.9, 3.56, 21.91], [2.69, 5.63, 21.93], [-2.69, 2.2, 24.97], [-2.69, 4.28, 24.98], [-0.9, 3.23, 26.53], [-0.93, 0.7, 27.47], [-2.7, 3.23, 28.39], [0.91, 5.78, 29.35], [-0.85, 4.29, 30.79], [-0.83, 2.11, 30.82], [-3.33, 7.0, 46.57], [-1.76, 1.63, 46.58], [-2.55, 4.31, 46.62], [1.05, 1.77, 46.61], [-0.59, 3.27, 45.27], [-4.5, 5.37, 45.26], [-0.49, 5.63, 45.62], [-1.02, 8.1, 45.61], [-3.09, 9.56, 45.62], [1.59, 4.17, 45.62], [-2.55, 4.31, 44.06], [1.05, 1.78, 44.06], [-1.78, 1.57, 43.96], [-3.3, 7.05, 43.95], [-5.12, 4.48, 43.08], [0.03, 4.15, 43.08], [-0.74, 6.86, 43.01], [2.84, 4.31, 43.01], [1.18, 5.78, 41.67], [-2.67, 7.94, 41.67], [-2.32, 3.06, 41.67], [-2.76, 5.56, 41.67], [-4.88, 7.06, 41.67], [-0.2, 1.57, 41.67], [-0.75, 6.86, 40.37], [2.85, 4.32, 40.37], [0.01, 4.1, 40.32], [-5.08, 4.52, 40.32], [-3.29, 7.07, 39.33], [-1.79, 1.55, 39.33], [-2.54, 4.31, 39.28], [1.05, 1.77, 39.28], [-0.62, 3.26, 38.0], [-4.49, 5.39, 38.03], [-0.47, 5.62, 38.02], [-0.92, 8.11, 37.96], [-3.08, 9.57, 38.01], [1.62, 4.05, 37.96], [-2.51, 4.52, 36.67], [0.86, 1.67, 36.67], [-1.92, 1.72, 36.58], [-3.54, 7.15, 36.59], [-5.06, 4.48, 35.71], [0.08, 4.08, 35.7], [-0.95, 6.75, 35.6], [2.9, 4.61, 35.54], [1.07, 5.89, 34.38], [-2.87, 8.02, 34.41], [-2.45, 3.15, 34.27], [-3.02, 5.66, 34.04], [-5.17, 7.15, 34.27], [-0.49, 1.75, 33.27], [-1.02, 7.17, 33.03], [2.43, 4.32, 33.0], [-0.43, 4.54, 33.13], [-5.62, 4.74, 33.15]], "relaxed_positions_A": [[-6.28, 4.94, 7.14], [-2.7, 7.01, 7.15], [-0.9, 5.97, 8.7], [-4.49, 3.43, 9.6], [-2.69, 5.97, 10.55], [-2.69, 8.52, 11.45], [-0.9, 7.48, 12.99], [-4.49, 4.45, 13.01], [-2.69, 6.12, 16.05], [-2.69, 8.19, 16.06], [-0.9, 7.15, 17.61], [-4.49, 4.6, 18.51], [-2.69, 7.15, 19.46], [-6.28, 4.6, 20.36], [-4.49, 3.56, 21.91], [-0.9, 5.63, 21.93], [-2.69, 7.3, 24.97], [-2.69, 9.37, 24.98], [-4.49, 3.23, 26.53], [-0.88, 5.77, 27.49], [-2.69, 8.32, 28.36], [-2.67, 5.74, 29.33], [-4.56, 4.72, 30.89], [-0.89, 7.0, 30.75], [0.9, 4.94, 7.14], [0.89, 1.92, 7.15], [-4.49, 5.97, 8.7], [-4.49, 8.52, 9.6], [-6.29, 5.97, 10.55], [0.9, 3.42, 11.45], [-4.49, 7.48, 12.99], [2.69, 4.45, 13.01], [-6.28, 6.12, 16.05], [0.9, 3.1, 16.06], [-4.49, 7.15, 17.61], [2.69, 4.6, 18.51], [0.9, 2.05, 19.46], [0.9, 4.6, 20.36], [-4.49, 8.65, 21.91], [-4.49, 5.63, 21.93], [0.9, 2.2, 24.97], [0.9, 4.28, 24.98], [-4.49, 8.33, 26.53], [-4.47, 5.77, 27.46], [0.91, 3.23, 28.35], [-6.3, 5.81, 29.29], [2.68, 4.49, 30.7], [-4.48, 6.87, 30.78], [-2.69, 4.94, 7.14], [-2.7, 1.92, 7.15], [-0.9, 0.88, 8.7], [-0.9, 3.43, 9.6], [0.9, 5.97, 10.55], [-2.69, 3.42, 11.45], [-0.9, 2.38, 12.99], [-0.9, 4.45, 13.01], [0.9, 6.12, 16.05], [-2.69, 3.1, 16.06], [-0.9, 2.05, 17.61], [-0.9, 4.6, 18.51], [-2.69, 2.05, 19.46], [-2.69, 4.6, 20.36], [-0.9, 3.56, 21.91], [2.69, 5.63, 21.93], [-2.69, 2.2, 24.97], [-2.69, 4.28, 24.98], [-0.9, 3.23, 26.53], [-0.93, 0.7, 27.46], [-2.7, 3.23, 28.38], [0.9, 5.77, 29.37], [-0.86, 4.27, 30.79], [-0.86, 2.08, 30.81], [-3.37, 7.04, 46.64], [-1.8, 1.67, 46.65], [-2.59, 4.36, 46.69], [1.01, 1.82, 46.69], [-0.63, 3.31, 45.34], [-4.54, 5.41, 45.33], [-0.53, 5.68, 45.69], [-1.07, 8.15, 45.68], [-3.14, 9.61, 45.69], [1.54, 4.22, 45.69], [-2.59, 4.35, 44.13], [1.01, 1.82, 44.13], [-1.82, 1.62, 44.03], [-3.35, 7.1, 44.02], [-5.17, 4.53, 43.15], [-0.02, 4.2, 43.15], [-0.79, 6.91, 43.08], [2.8, 4.36, 43.08], [1.14, 5.82, 41.74], [-2.71, 7.99, 41.75], [-2.37, 3.1, 41.74], [-2.8, 5.61, 41.74], [-4.92, 7.11, 41.74], [-0.24, 1.61, 41.75], [-0.79, 6.9, 40.44], [2.81, 4.36, 40.44], [-0.04, 4.15, 40.39], [-5.13, 4.57, 40.39], [-3.34, 7.12, 39.4], [-1.84, 1.6, 39.4], [-2.58, 4.36, 39.35], [1.01, 1.81, 39.35], [-0.67, 3.29, 38.06], [-4.53, 5.44, 38.08], [-0.52, 5.66, 38.06], [-0.96, 8.15, 38.03], [-3.13, 9.63, 38.06], [1.58, 4.09, 38.02], [-2.56, 4.52, 36.71], [0.84, 1.72, 36.69], [-1.92, 1.75, 36.62], [-3.55, 7.17, 36.64], [-5.12, 4.49, 35.79], [0.04, 4.17, 35.79], [-0.95, 6.82, 35.65], [2.87, 4.61, 35.59], [1.06, 5.91, 34.41], [-2.86, 8.02, 34.46], [-2.46, 3.19, 34.28], [-3.0, 5.68, 34.06], [-5.16, 7.16, 34.28], [-0.47, 1.74, 33.37], [-0.95, 7.1, 33.07], [2.52, 4.31, 33.03], [-0.32, 4.46, 33.15], [-5.51, 4.68, 33.19]], "largest_force_eV_per_A": 0.018}, "notes_on_the_results": {"warnings": ["The Fermi level has reached r²SCAN's own conduction band, whose carriers hold it back, so the barriers are less sure. The edges are read just behind the relaxed atoms.", "The crystals have begun to react or mix, and the values include that. These atoms have lost at least half of their shortest bonds to their own crystal, and are bonded to the other: 1 S of HfS₃ (from S to Al)."]}, "run_times": ["structure search with the learned potential PET-MAD and D3 (128 atoms): 239 s on 16 vCPUs (AMD EPYC).", "r²SCAN+rVV10 potentials and edges of a bulk crystal in our DFT code (8 atoms): 7 s on 16 vCPUs (Intel Xeon).", "HSE06 band edges of a bulk crystal in our DFT code (8 atoms): 13 s on 16 vCPUs (Intel Xeon).", "r²SCAN+rVV10 relaxation of a slab in our DFT code, 3 runs (56 to 128 atoms): 55 to 517 s each on 16 vCPUs (AMD EPYC).", "r²SCAN+rVV10 single point of a slab in our DFT code, 3 runs (56 to 128 atoms): 30 to 714 s each on 16 vCPUs (AMD EPYC)."]}